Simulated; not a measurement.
{"formula": "CaMg13", "space_group": "Fm-3c", "property": "plasma frequency and Fermi velocity", "method": {"name": "r²SCAN", "program": "The DFT code and BoltzTraP2 26.3.1", "known_error": "In our tests on 28 metals, its plasma frequencies missed the measured ones by 13% in the median and were mostly too high, most of all in the magnets Fe and FeSn, at 1.7 and 2.6 times the measured."}, "notes": ["BoltzTraP2 interpolated the bands from 195 irreducible k-points. The sums over the Fermi surface are at 300 K, without spin–orbit coupling. The plasma frequency is Drude's, unscreened. All electrons are taken to have one mean free path λ, which isn't calculated. Correlations that make electrons heavier are left out."], "values": {"plasma_frequency_eV": 2.94, "rms_fermi_velocity_1e5_m_per_s": 4.99, "resistivity_times_mean_free_path_1e-16_ohm_m2": 31.6}, "structure": {"cell": {"a": 14.145}, "sites": [["Ca", "8a", 0.25, 0.25, 0.25], ["Mg", "8b", 0, 0, 0], ["Mg", "96i", 0, 0.1176, 0.1795]], "relaxed_in": "r²SCAN", "starting_structure": "a guess, made by putting other elements into another crystal's structure, and relaxing or resizing it with learned potentials"}, "ground_state": {"method": "r²SCAN", "program": "dft", "energy_above_hull_meV_per_atom": 57, "magnetic_order": "none"}, "notes_on_the_results": {"notes": ["On their own k-mesh, these sums have 0.34 states per eV and atom at the Fermi level."]}, "run_times": {"this_property": ["r²SCAN single point with band energies, 9 runs (28 atoms, 4×4×4 k-mesh): from 5 s (bands at 10 k-points) to 1.8 min (bands at 320 k-points) on 16 vCPUs, summing to 6.5 min.", "BoltzTraP2, band interpolation and Boltzmann transport, 5 runs (28 atoms): from 4 s (8 bands, 10 irreducible k-points) to 5 s (9 bands, 195 irreducible k-points) on 4 vCPUs (AMD EPYC), summing to 22 s.", "Together these used 1.8 vCPU-hours."]}}